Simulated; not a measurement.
{"formula": "FrRbAt2O6", "space_group": "Pm", "property": "orbital make-up of the electronic states", "method": {"name": "r²SCAN, with Löwdin's projections of the states", "program": "our DFT code", "known_error": "In our tests on 61 crystals, our DFT code and VASP agreed within 0.05 eV on a centre and 1 point on a share nine times in ten, but another choice of orbitals often changes a share by 10 to 60% of itself, and typically moves a centre by 0.1 eV, or by 0.3 for an early metal's d and 0.7 for a metal's p."}, "notes": ["Our DFT code projects the states on free atoms' orbitals, made orthogonal by Löwdin's method, and our own script averages over energy, so counts and shares are approximate.", "A shell's centre is the mean energy of the middle 80% of its filled states, over all its element's atoms, and its marks are the means around their 10% and 90% points. Its count includes its share of the bonds, so a formally empty shell has one too.", "What a shell has below the lowest energy that is counted, as in the 2s bands of N, O and F, is left out, so its count can be short.", "Energies are from the valence-band top, and states are counted down to −12 eV, or −17 for Rb 4p. A shell may have gaps between its marks, so its centre is a mean and needn't be a level. Weight in a distant band can pull a mark far out, and the centre too.", "The shares of the highest filled and the lowest empty state are means over any states that are degenerate with them. Those within 0.3 eV can differ, since a flatter band nearby can outweigh that state.", "The rest of the states lies in shells that aren't named, such as most elements' outer s, or in no orbital, as between the atoms. Most metals' empty p shells aren't projected on, so their neighbours' counts and shares take in part of that weight.", "These states are calculated without spin–orbit coupling, which would split At 6p and Rb 4p.", "The remaining notes are on the crystal's structure and ground state.", "Nearly all the compounds of At and Fr from which the hull is built are copies of like elements' compounds, so a missing competing phase is likelier than usual.", "Spin–orbit coupling, left out unless a result names it, is strong in At. In our r²SCAN tests it raised four astatides' formation energies by 0.2 eV per At atom, lowered KAtF₄'s by as much, and narrowed the astatides' gaps by up to 0.9 eV.", "The gap in r²SCAN is typically 20 to 30% too narrow, by our tests.", "With spin–orbit coupling a gap in r²SCAN is usually too narrow, so it needn't be nearer the real one than the gap without."], "values": {"filled_shells": {"Rb 4p": {"electrons_per_atom": 6.0, "centre_eV": -9.06, "lower_mark_eV": -9.1, "upper_mark_eV": -9.0}, "At 6p": {"electrons_per_atom": 2.0, "centre_eV": -4.79, "lower_mark_eV": -6.2, "upper_mark_eV": -2.5}, "O 2p": {"electrons_per_atom": 5.0, "centre_eV": -1.96, "lower_mark_eV": -5.2, "upper_mark_eV": -0.9}}, "shares_within_0.3_eV_of_the_valence_band_top_percent": {"O 2p": 73, "At 6p": 13, "the rest": 15}, "shares_within_0.3_eV_of_the_conduction_band_bottom_percent": {"At 6p": 60, "O 2p": 25, "the rest": 14}, "shares_of_the_highest_filled_state_percent": {"O 2p": 67, "At 6p": 17, "the rest": 16}, "shares_of_the_lowest_empty_state_percent": {"At 6p": 63, "O 2p": 24, "the rest": 14}}, "structure": {"cell": {"a": 4.526, "b": 6.502, "c": 6.501, "beta": 90.31}, "sites": [["Fr", "1a", 0, 0, 0], ["Rb", "1b", -0.0018, 0.5, 0.5058], ["At", "1a", 0.5158, 0, 0.5135], ["At", "1b", 0.4829, 0.5, 0.0182], ["O", "1a", 0.945, 0, 0.4902], ["O", "1b", 0.0542, 0.5, 0.9873], ["O", "2c", 0.494, 0.2273, 0.7074], ["O", "2c", 0.5039, 0.2807, 0.2197]], "relaxed_in": "r²SCAN", "starting_structure": "a guess, made by putting other elements into another crystal's structure, with its cell estimated from like compounds, by learned potentials and a fit to DFT's volumes"}, "ground_state": {"method": "r²SCAN", "program": "our DFT code", "energy_above_hull_meV_per_atom": 10, "magnetic_order": "none"}, "notes_on_the_results": {"notes": ["The highest energy at which Rb 4p holds most of the states is −8.96 eV, and the next band begins 2.50 eV above that."]}, "run_times": {"this_property": ["Our DFT code, r²SCAN single point with density of states (10 atoms, 96 k-points, 972-point k-mesh for the density of states): 36 s on 16 vCPUs (Intel Xeon)."]}}